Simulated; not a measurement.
{"formula": "Cs2IrTe3O12", "space_group": "C2/m", "property": "effective masses", "method": {"name": "r²SCAN without spin–orbit coupling or phonons, as the bare bands' conductivity masses, averaged over each edge's carriers at 300 K", "program": "The DFT code and BoltzTraP2 26.3.1", "known_error": "Our tests don't cover masses that fail their checks, or that are from a gap under 0.1 eV."}, "notes": ["Carrier masses, by BoltzTraP2 on the DFT code's bands in r²SCAN without spin–orbit coupling, whose gap is 0.08 eV. They are averaged over the carriers in all of a band edge's valleys at 300 K, with one relaxation time. Below, k is in the reciprocal axes of the conventional cell. The figures in these notes are only a guide, and aren't given as values.", "The remaining notes are on the crystal's structure and ground state.", "The ground state's two gaps alone don't show whether spin–orbit coupling has inverted the bands.", "The magnetic orders were compared without spin–orbit coupling, which is strong on Ir, and can change which is lowest.", "r²SCAN can choose the wrong magnetic order, or give one to a crystal that really has none."], "caution": "Some of these results are doubtful; see the notes after them.", "structure": {"cell": {"a": 12.272, "b": 7.302, "c": 7.139, "beta": 124.12}, "sites": [["Cs", "4i", 0.3782, 0, 0.6303], ["Ir", "2a", 0, 0, 0], ["Te", "2c", 0, 0, 0.5], ["Te", "4e", 0.25, 0.25, 0], ["O", "4i", 0.075, 0, 0.3253], ["O", "4i", 0.3154, 0, 0.079], ["O", "8j", 0.1195, 0.2108, 0.0588], ["O", "8j", 0.1271, 0.1921, 0.6789]], "relaxed_in": "r²SCAN", "starting_structure": "a guess, made by putting other elements into another crystal's structure, and relaxing or resizing it with learned potentials"}, "values": {"electron_mass_mₑ": null, "hole_mass_mₑ": null}, "ground_state": {"method": "r²SCAN", "program": "dft", "energy_above_hull_meV_per_atom": 0, "magnetic_order": "ferromagnetic"}, "notes_on_the_results": {"notes": ["Electrons, whose edge lies at a point near k = (1, 0.43, −0.5): 0.69 mₑ at 7° from c, 2.29 at 7° from the normal to the bc plane and 2.42 along b, with a harmonic mean of 1.30. Their density-of-states mass, that of one band with both spins which would hold as many carriers as all their valleys do, is 1.27 mₑ. At the edge's own wavevector, the next band of its spin lies 1.33 eV higher. Among the states within 0.1 eV of the edge, that vertical distance falls to about 1.12 eV. The other spin's edge lies about 0.84 eV higher.", "Holes, whose edge lies at Γ: 1.15 mₑ at 8° from a, 2.39 along b and 6.03 at 8° from the normal to the ab plane, with a harmonic mean of 2.07. Their density-of-states mass, that of one band with both spins which would hold as many carriers as all their valleys do, is 1.57 mₑ. At the edge's own wavevector, the next band of its spin lies 1.18 eV lower. Among the states within 0.1 eV of the edge, that vertical distance falls to about 0.85 eV. The other spin's edge lies about 0.24 eV lower.", "With a gap under 0.1 eV the masses are unsure, since a slight error in the levels could close it, or change a light mass greatly.", "The remaining notes are on the crystal's structure and ground state.", "The crystal's relaxation began in space group R-3m with 18 atoms in the primitive cell, and didn't keep that symmetry.", "Without a U, the gap in r²SCAN of a compound with moments on an open d shell can be several times too narrow."]}, "run_times": {"this_property": ["r²SCAN single point with band energies, 6 runs (18 atoms, 7×7×7 k-mesh, spin-polarised): from 20 s (bands at 57 k-points) to 57 s (bands at 320 k-points) on 16 vCPUs, summing to 3.6 min.", "BoltzTraP2, band interpolation and Boltzmann transport (18 atoms, 3 bands, 568 irreducible k-points): 4 s on 4 vCPUs (AMD EPYC).", "Together these used 59 vCPU-minutes."]}}